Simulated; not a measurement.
{"series": "Wet etching by water, helped by NH₃, with 3 further water molecules: Si(OH)₃ bound to a bridging C", "what_changes": "the group that leaves", "about": "These values are gathered from the members' own records, and the series may have further members that aren't given here. A pair of members is compared in the methods that have both. The methods disagree on it if two put it in opposite orders, each by more than any stated margin, and it's otherwise too close to tell if one is within that margin. Signs are counted likewise. A percentage is null where the mean size is within the margin. Agreement between methods doesn't show that they're right.", "quantities": [{"quantity": "the free-energy barrier at 25 °C, in kJ/mol, as the largest rise from the separate reactants, their complex or an intermediate", "methods_and_checks": ["Each cluster is a free molecule, whose name gives the bond that breaks after a dash, or as atoms 1 and 2 of its SMILES, and one step's rate isn't a film's etch rate. The functionals' values are def2-TZVPD single points by PySCF 2.15.1, in SMD water unless another continuum is named, on B3LYP-D4's structures, which a learned potential proposed, and with B3LYP-D4's vibrations. Any CCSD(T) is Psi4 1.11's DLPNO, with MP2's correction to the basis limit and ωB97M-V's solvation. The separate reactants are the cluster alone, and the etchant with its waters, each at 1 mol/L but for water, which is pure. Every method's barrier is along the path whose top is the lowest found by ωB97M-V, though it may start from a minimum beside that path, and every method's highest free energy is on that same path, which needn't be the lowest by the other methods. These calculations missed their check against measurements. ωB97M-V's barriers are 13 kJ/mol (17%) off on average for molecules in water, and order 49 of 53 clearly different pairs rightly, but its differences are about as far off as the measured ones are large. Against films' etch rates it's 27 kJ/mol (30%) off for Si, Ge and their compounds, and 44 (54%) too low for metals' oxides. It orders only 24 of 35 clear pairs of films rightly, and wrongly makes nitride faster than silica in dilute HF, and Ge slower than Si in H₂O₂.", "Water's own path also runs in such a bath, so a barrier above water's doesn't mean that this etchant slows the step."], "members": [{"member": "Si(OH)₃–CH₃", "note": "Associative.", "ωB97M-V": 162.6, "PBE0-D3(BJ)": 158.2, "r²SCAN-D4": 152.6, "LC-ωPBE-D3(BJ)": 172.9, "CCSD(T)": 171.0, "ωB97M-V in C-PCM": 160.6}, {"member": "Si(OH)₃–CH₂SiH₃", "note": "Associative.", "ωB97M-V": 134.7, "PBE0-D3(BJ)": 131.9, "r²SCAN-D4": 126.2, "LC-ωPBE-D3(BJ)": 147.2, "ωB97M-V in C-PCM": 135.5}], "agreement": {"margin": 4.0, "all methods": {"on_each_member's_sign": {"agree": 2, "disagree": 0}, "on_each_pair's_order": {"agree": 1, "disagree": 0}}, "PBE0-D3(BJ) against ωB97M-V": {"on_each_member's_sign": {"agree": 2, "disagree": 0}, "on_each_pair's_order": {"agree": 1, "disagree": 0}, "mean_difference": -3.6, "mean_absolute_difference_as_percent_of_the_mean_size": 2.4, "mean_absolute_difference_in_changes_between_members_as_percent_of_their_mean_size": 5.7}, "r²SCAN-D4 against ωB97M-V": {"on_each_member's_sign": {"agree": 2, "disagree": 0}, "on_each_pair's_order": {"agree": 1, "disagree": 0}, "mean_difference": -9.25, "mean_absolute_difference_as_percent_of_the_mean_size": 6.2, "mean_absolute_difference_in_changes_between_members_as_percent_of_their_mean_size": 5.4}, "LC-ωPBE-D3(BJ) against ωB97M-V": {"on_each_member's_sign": {"agree": 2, "disagree": 0}, "on_each_pair's_order": {"agree": 1, "disagree": 0}, "mean_difference": 11.4, "mean_absolute_difference_as_percent_of_the_mean_size": 7.7, "mean_absolute_difference_in_changes_between_members_as_percent_of_their_mean_size": 7.9}, "ωB97M-V in C-PCM against ωB97M-V": {"on_each_member's_sign": {"agree": 2, "disagree": 0}, "on_each_pair's_order": {"agree": 1, "disagree": 0}, "mean_difference": -0.6, "mean_absolute_difference_as_percent_of_the_mean_size": 0.9, "mean_absolute_difference_in_changes_between_members_as_percent_of_their_mean_size": 10.0}}}, {"quantity": "the path's highest free energy above the separate reactants at 25 °C, in kJ/mol", "methods_and_checks": ["Each cluster is a free molecule, whose name gives the bond that breaks after a dash, or as atoms 1 and 2 of its SMILES, and one step's rate isn't a film's etch rate. The functionals' values are def2-TZVPD single points by PySCF 2.15.1, in SMD water unless another continuum is named, on B3LYP-D4's structures, which a learned potential proposed, and with B3LYP-D4's vibrations. Any CCSD(T) is Psi4 1.11's DLPNO, with MP2's correction to the basis limit and ωB97M-V's solvation. The separate reactants are the cluster alone, and the etchant with its waters, each at 1 mol/L but for water, which is pure. Every method's barrier is along the path whose top is the lowest found by ωB97M-V, though it may start from a minimum beside that path, and every method's highest free energy is on that same path, which needn't be the lowest by the other methods. These calculations missed their check against measurements. ωB97M-V's barriers are 13 kJ/mol (17%) off on average for molecules in water, and order 49 of 53 clearly different pairs rightly, but its differences are about as far off as the measured ones are large. Against films' etch rates it's 27 kJ/mol (30%) off for Si, Ge and their compounds, and 44 (54%) too low for metals' oxides. It orders only 24 of 35 clear pairs of films rightly, and wrongly makes nitride faster than silica in dilute HF, and Ge slower than Si in H₂O₂.", "Water's own path also runs in such a bath, so a barrier above water's doesn't mean that this etchant slows the step."], "members": [{"member": "Si(OH)₃–CH₃", "ωB97M-V": 162.6, "PBE0-D3(BJ)": 158.2, "r²SCAN-D4": 152.6, "LC-ωPBE-D3(BJ)": 172.9, "CCSD(T)": 171.0, "ωB97M-V in C-PCM": 160.6}, {"member": "Si(OH)₃–CH₂SiH₃", "ωB97M-V": 134.7, "PBE0-D3(BJ)": 131.9, "r²SCAN-D4": 126.2, "LC-ωPBE-D3(BJ)": 147.2, "ωB97M-V in C-PCM": 135.5}], "agreement": {"margin": 4.0, "all methods": {"on_each_member's_sign": {"agree": 2, "disagree": 0}, "on_each_pair's_order": {"agree": 1, "disagree": 0}}, "PBE0-D3(BJ) against ωB97M-V": {"on_each_member's_sign": {"agree": 2, "disagree": 0}, "on_each_pair's_order": {"agree": 1, "disagree": 0}, "mean_difference": -3.6, "mean_absolute_difference_as_percent_of_the_mean_size": 2.4, "mean_absolute_difference_in_changes_between_members_as_percent_of_their_mean_size": 5.7}, "r²SCAN-D4 against ωB97M-V": {"on_each_member's_sign": {"agree": 2, "disagree": 0}, "on_each_pair's_order": {"agree": 1, "disagree": 0}, "mean_difference": -9.25, "mean_absolute_difference_as_percent_of_the_mean_size": 6.2, "mean_absolute_difference_in_changes_between_members_as_percent_of_their_mean_size": 5.4}, "LC-ωPBE-D3(BJ) against ωB97M-V": {"on_each_member's_sign": {"agree": 2, "disagree": 0}, "on_each_pair's_order": {"agree": 1, "disagree": 0}, "mean_difference": 11.4, "mean_absolute_difference_as_percent_of_the_mean_size": 7.7, "mean_absolute_difference_in_changes_between_members_as_percent_of_their_mean_size": 7.9}, "ωB97M-V in C-PCM against ωB97M-V": {"on_each_member's_sign": {"agree": 2, "disagree": 0}, "on_each_pair's_order": {"agree": 1, "disagree": 0}, "mean_difference": -0.6, "mean_absolute_difference_as_percent_of_the_mean_size": 0.9, "mean_absolute_difference_in_changes_between_members_as_percent_of_their_mean_size": 10.0}}}]}